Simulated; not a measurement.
{"formula": "CaHg4F10", "space_group": "I4/m", "property": "Bader charges", "method": {"name": "r²SCAN, with Bader's analysis of the density", "program": "our DFT code", "known_error": "In our tests on over 100 crystals, our DFT code's and VASP's mean charges of an element differed by 0.01 e in the median, and by about 0.3 e at most, in perchlorates, where our DFT code's match a calculation with all the electrons."}, "notes": ["A Bader charge is not an oxidation state: in a salt it's usually smaller, and in an alloy it also counts how the atoms share the space.", "Our own script averages the atoms' charges, and gives any maximum of the density on a bond between two like atoms of a non-metal or metalloid to those atoms.", "The values leave out spin–orbit coupling.", "The remaining notes are on the crystal's structure and ground state.", "The gap of a halide in r²SCAN is typically 25 to 35% too narrow, by our tests.", "With spin–orbit coupling a gap in r²SCAN is usually too narrow, so it needn't be nearer the real one than the gap without."], "structure": {"cell": {"a": 8.741, "c": 5.529}, "sites": [["Ca", "2a", 0, 0, 0], ["Hg", "8h", 0.2006, 0.3997, 0], ["F", "4d", 0, 0.5, 0.25], ["F", "16i", 0.0988, 0.197, 0.2464]], "relaxed_in": "r²SCAN", "starting_structure": "a guess, made by putting other elements into another crystal's structure, and relaxing or resizing it with learned potentials"}, "values": {"mean_charges_e": {"Ca": 1.7, "Hg": 1.38, "F": -0.72}, "mean_basin_volumes_Å3": {"Ca": 11.4, "Hg": 17.2, "F": 13.1}}, "ground_state": {"method": "r²SCAN", "program": "our DFT code", "energy_above_hull_meV_per_atom": 0, "magnetic_order": "none"}, "run_times": {"this_property": ["Our DFT code, r²SCAN single point with Bader charges (15 atoms, 180 k-points): 19 s on 4 vCPUs (Intel Xeon)."]}}